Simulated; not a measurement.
{"subject": "Segregation of In to the Σ3 (112)[1-10] symmetric tilt boundary of Rh (fcc)", "series": ["Guests at the Σ3 (112)[1-10] symmetric tilt boundary of Rh (fcc), in which the guest changes", "In at the grain boundaries of Rh (fcc), in which the boundary changes", "In at the Σ3 (112)[1-10] symmetric tilt boundary of fcc metals, in which the host changes"], "method": "Plane-wave PAW r²SCAN, at a cutoff of 450 eV, with no spin–orbit coupling, zero-point energy or entropy. The periodic cell has 128 sites and one guest for every 0.71 nm² of the boundary, 8.5 Å from its images. Its size is fixed, and its second boundary, whose atoms are held, is 12.6 Å away. The learned potential PET-MAD proposed forms at the boundary from 20 starts. r²SCAN relaxed 5 of those forms, mostly the likeliest to be lowest. The perfect crystal, in a cell of 108 sites, was searched likewise. The starts had the guest both on sites and in holes, and an atom that it replaces goes to the perfect crystal. A guest beside a vacancy wasn't tried, and a large one may lie lower there. Relaxations ran to 0.015 eV/Å, looser than the program's default, on 5 k-points with a Gaussian smearing of 0.25 eV. Each energy is a single point on 33 k-points, at a smearing of 0.15 eV, with a search for lower electronic states, extrapolated to no smearing. In those the program solves a few k-points and interpolates to the rest, which isn't its default, and the search's trials take a coarser mesh. The other cells' meshes are about as dense. The other methods are such single points on r²SCAN's lowest structures, scaled to their own volume of Rh: PBEsol (360 eV, lengths × 0.9943) and RPBE (360 eV, lengths × 1.0142). Neighbours are an element's atoms up to 1.25 times as far as its nearest. A segregation energy is a form's energy less that of the guest's lowest form in the perfect crystal, so a negative one means that the boundary binds it. Whether the guest would dissolve or precipitate isn't tested.", "known_errors": "In our tests on 14 cases in metals, twice the area moved the lowest segregation energy by 0.04 eV on average (6% of the mean size, and at most 0.20 eV), and the change in the work of separation by 0.05 eV on average (5% of the mean size, and at most 0.39 eV). Harder searches on other potentials found a form over 0.05 eV lower, in the bulk or at the boundary, in none of 40 random cases, and on the faces in 1 of 40.", "lab_check": "This sort missed its lab check, of segregation energies in metals. Differences between guests' enthalpies in one metal were off by 0.43 eV, or 139% of their measured size. The median of three of our higher-energy boundaries stood for a polycrystal. Ours is the lowest site's energy at 0 K, while a measurement is made hot, and averages over many sites.", "clean_boundary": {"method": "r²SCAN", "crystal": "fcc", "sigma": 3, "disorientation_deg": 60.0, "energy_J_m2": 0.969, "excess_volume_A": 0.21, "work_of_separation_J_m2": 4.25, "roomiest_hole_radius_A": 2.03, "roomiest_hole_radius_in_the_bulk_A": 1.9, "repeat_in_coincidence_cells": 1, "found_by": "A search of 2,551 trials on interatomic potentials, ranked by the learned PET-MAD, varied the grains' slide, the boundary's number of atoms and its repeat, at the crystal's composition. r²SCAN relaxed the lowest candidates, and this is the lowest of those that ended soundly, or the simplest that ties with it."}, "in_the_perfect_crystal": [{"form": "in place of Rh", "r²SCAN": {"site_without_the_guest": {"neighbours": "12 Rh at a mean 2.69 Å", "Voronoi_volume_A3": 13.7}, "guest_to_neighbours_A": {"Rh": [2.74, 2.74, 2.74, 2.74, 2.74, 2.74, 2.74, 2.74, 2.74, 2.74, 2.74, 2.74]}, "guest_Voronoi_volume_A3": 14.5, "largest_move_of_the_host_A": 0.05, "guest_Bader_charge_e": 0.82}}], "at_the_boundary": [{"form": "in place of Rh, 2.0 Å from the plane (the roomiest site)", "such_places_per_nm2": 11.31, "r²SCAN": {"site_without_the_guest": {"neighbours": "11 Rh at a mean 2.70 Å", "Voronoi_volume_A3": 14.8}, "guest_to_neighbours_A": {"Rh": [2.67, 2.73, 2.74, 2.74, 2.74, 2.74, 2.74, 2.74, 2.9, 2.9, 2.95]}, "guest_Voronoi_volume_A3": 16.0, "largest_move_of_the_host_A": 0.19, "guest_Bader_charge_e": 0.81, "segregation_energy_eV": -0.36}}, {"form": "in place of Rh, 0.5 Å from the plane", "such_places_per_nm2": 11.31, "r²SCAN": {"site_without_the_guest": {"neighbours": "10 Rh at a mean 2.65 Å", "Voronoi_volume_A3": 14.6}, "guest_to_neighbours_A": {"Rh": [2.63, 2.64, 2.71, 2.71, 2.74, 2.74, 2.75, 2.75, 2.77, 2.78]}, "guest_Voronoi_volume_A3": 15.8, "largest_move_of_the_host_A": 0.12, "guest_Bader_charge_e": 0.78, "segregation_energy_eV": -0.24}}, {"form": "in place of Rh, 1.4 Å from the plane", "such_places_per_nm2": 11.31, "r²SCAN": {"site_without_the_guest": {"neighbours": "11 Rh at a mean 2.65 Å", "Voronoi_volume_A3": 13.8}, "guest_to_neighbours_A": {"Rh": [2.65, 2.65, 2.67, 2.67, 2.71, 2.74, 2.74, 2.75, 2.75, 2.77, 2.77]}, "guest_Voronoi_volume_A3": 14.9, "largest_move_of_the_host_A": 0.11, "guest_Bader_charge_e": 0.78, "segregation_energy_eV": -0.04}}, {"form": "in place of Rh, 3.6 Å from the plane", "such_places_per_nm2": 11.31, "r²SCAN": {"site_without_the_guest": {"neighbours": "12 Rh at a mean 2.69 Å", "Voronoi_volume_A3": 13.7}, "guest_to_neighbours_A": {"Rh": [2.71, 2.71, 2.71, 2.71, 2.72, 2.74, 2.74, 2.75, 2.75, 2.76, 2.76, 2.82]}, "guest_Voronoi_volume_A3": 14.5, "largest_move_of_the_host_A": 0.07, "guest_Bader_charge_e": 0.81, "segregation_energy_eV": -0.04}}, {"form": "in place of Rh, 2.8 Å from the plane (the tightest site)", "such_places_per_nm2": 11.31, "r²SCAN": {"site_without_the_guest": {"neighbours": "12 Rh at a mean 2.68 Å", "Voronoi_volume_A3": 13.6}, "guest_to_neighbours_A": {"Rh": [2.69, 2.7, 2.72, 2.72, 2.72, 2.72, 2.73, 2.73, 2.74, 2.74, 2.76, 2.76]}, "guest_Voronoi_volume_A3": 14.4, "largest_move_of_the_host_A": 0.06, "guest_Bader_charge_e": 0.81, "segregation_energy_eV": 0.15}}], "lowest_form": {"segregation_energy_eV": {"r²SCAN": -0.36, "PBEsol": -0.42, "RPBE": -0.37}, "agreement": "The methods agree on the sign. In r²SCAN, PBEsol and RPBE the boundary binds the guest. They span 0.06 eV, or 14% of the largest."}, "cohesion": {"method": "The cell is parted at the weakest cut that was found for the clean boundary (others may be as weak) by 13 Å of vacuum, with a dipole correction, and relaxed. The change in the work of separation is the guest's energy on the faces less that in its lowest form at the boundary (Rice and Wang's measure), so a positive one strengthens it and a negative one embrittles it. This is ideal brittle parting, with no plasticity, and it matters only as far as the guest gathers there. r²SCAN relaxed 4 of the potential's forms on the faces.", "lab_check": "This sort passed its lab check, of the sign of a guest's effect on cohesion in metals. Most of those measurements are loose, and the size of the change is unchecked.", "with_the_guest_in_its_lowest_form_on_or_just_under_either_face": {"form": "in place of Rh, 0.3 Å beyond the outermost plane of a face", "r²SCAN": {"site_without_the_guest": {"neighbours": "7 Rh at a mean 2.64 Å"}, "guest_off_that_site_A": 0.35, "guest_to_neighbours_A": {"Rh": [2.77, 2.77, 2.79, 2.83, 2.83, 2.85, 2.86]}, "largest_move_of_the_host_A": 0.07, "guest_Bader_charge_e": 0.52, "change_in_work_function_eV": -0.11, "segregation_energy_eV": -1.57}, "change_in_work_of_separation_eV_per_guest": {"r²SCAN": -1.21, "PBEsol": -1.34, "RPBE": -1.12}, "at_this_coverage": {"r²SCAN": {"J_m2": -0.27, "percent_of_the_clean_work": -6.4}}, "agreement": "The methods agree on the sign. In r²SCAN, PBEsol and RPBE it lowers the work of separation of the boundary. They span 0.22 eV, or 16% of the largest."}, "with_the_guest_left_where_that_cut_finds_it": {"form": "in place of Rh, 0.9 Å beneath the outermost plane of a face, though open to the vacuum", "r²SCAN": {"site_without_the_guest": {"neighbours": "10 Rh at a mean 2.69 Å"}, "guest_off_that_site_A": 0.44, "guest_to_neighbours_A": {"Rh": [2.62, 2.7, 2.7, 2.76, 2.76, 2.86, 2.86, 3.02, 3.09, 3.09]}, "largest_move_of_the_host_A": 0.21, "guest_Bader_charge_e": 0.7, "change_in_work_function_eV": -0.05, "segregation_energy_eV": -0.92}, "change_in_work_of_separation_eV_per_guest": {"r²SCAN": -0.56, "PBEsol": -0.55, "RPBE": -0.47}, "at_this_coverage": {"r²SCAN": {"J_m2": -0.13, "percent_of_the_clean_work": -3.0}}, "agreement": "The methods agree on the sign. In r²SCAN, PBEsol and RPBE it lowers the work of this parting, which isn't the easiest. They span 0.09 eV, or 16% of the largest."}}, "structure": {"about": "The lowest form at the boundary, relaxed in r²SCAN, in Å, from the guest outwards. The boundary is normal to z.", "cell": [[5.375, 6.583, 0.0], [-5.375, 6.583, 0.0], [0.0, 0.0, 25.238]], "atoms": "In 0.00 0.00 0.00; Rh 0.00 2.31 1.35; Rh 0.00 -1.30 2.41; Rh -1.36 2.14 -1.04; Rh 1.36 2.14 -1.04; Rh 2.73 -0.08 -0.19; Rh -2.73 -0.08 -0.19; Rh 1.37 -2.33 0.44; Rh -1.37 -2.33 0.44; Rh -1.35 -0.10 -2.57; Rh 1.35 -0.10 -2.57; Rh 0.00 -2.29 -1.86; Rh -1.34 0.92 3.13; Rh 1.34 0.92 3.13; Rh 2.67 2.15 1.28; Rh -2.67 2.15 1.28; Rh 2.68 -1.20 2.35; Rh -2.68 -1.20 2.35; Rh 0.00 2.09 -3.35; Rh -2.67 -2.27 -1.86; Rh 2.67 -2.27 -1.87; Rh 1.35 4.30 0.42; Rh -1.35 4.30 0.42; Rh 0.00 -4.43 1.27; Rh 0.00 4.31 -1.87; Rh -4.03 -0.09 -2.56; Rh 4.03 -0.09 -2.56; Rh -2.69 2.09 -3.36; Rh 2.69 2.09 -3.36; Rh 1.35 -4.49 -1.02; Rh -1.35 -4.49 -1.02; Rh 0.00 -0.10 -4.87; Rh -1.34 -2.30 -4.17; Rh 1.34 -2.30 -4.17; Rh 0.00 3.16 3.83; Rh 1.35 -1.26 4.64; Rh -1.35 -1.26 4.64; Rh 0.00 -3.47 3.83; Rh -4.03 0.93 3.13; Rh 4.03 0.93 3.13; Rh 0.00 0.95 5.44; Rh 2.70 -0.10 -4.89; Rh -2.69 -0.10 -4.89; Rh 2.68 3.15 3.79; Rh -2.69 3.15 3.79; Rh 0.00 -4.50 -3.36; Rh 0.00 5.38 2.34; Rh -1.34 4.28 -4.17; Rh 1.35 4.28 -4.17; Rh -2.69 0.95 5.44; Rh 2.69 0.95 5.44; Rh -1.34 2.08 -5.68; Rh 1.34 2.08 -5.68; Rh 4.03 -1.26 4.63; Rh -4.03 -1.26 4.63; Rh 0.00 6.52 -0.17; Rh 0.00 -2.32 -6.49; Rh -1.35 3.14 6.15; Rh 1.35 3.14 6.15; Rh 0.00 -1.25 6.96; Rh -1.35 -3.45 6.16; Rh 1.35 -3.45 6.16; Rh -1.34 -0.13 -7.18; Rh 1.34 -0.13 -7.18; Rh -1.34 -4.50 -5.68; Rh 1.34 -4.50 -5.68; Rh -2.69 -2.32 -6.49; Rh 2.69 -2.32 -6.49; Rh -2.69 -1.25 6.96; Rh 2.69 -1.25 6.96; Rh 0.00 4.26 -6.49; Rh 0.00 -5.64 5.44; Rh -1.34 0.94 7.75; Rh 1.35 0.94 7.75; Rh 0.00 6.48 -4.88; Rh -4.03 -0.13 -7.18; Rh 4.03 -0.13 -7.18; Rh 0.00 2.07 -8.01; Rh -2.68 2.07 -8.01; Rh 2.69 2.07 -8.01; Rh 0.00 5.33 6.96; Rh -4.03 0.94 7.75; Rh 4.03 0.94 7.75; Rh 0.00 3.15 8.48; Rh 0.00 -3.44 8.48; Rh 0.00 -4.51 -8.01; Rh -1.34 -2.35 -8.85; Rh 1.35 -2.35 -8.85; Rh -2.69 3.15 8.48; Rh 2.69 3.15 8.48; Rh -1.34 -1.24 9.28; Rh 1.34 -1.24 9.28; Rh 0.00 -0.12 -9.47; Rh -2.68 -0.12 -9.47; Rh 2.69 -0.12 -9.47; Rh -1.34 4.23 -8.85; Rh 1.35 4.23 -8.85; Rh 0.00 0.95 10.08; Rh -4.03 -1.24 9.28; Rh 4.03 -1.24 9.28; Rh -2.69 0.95 10.08; Rh 2.69 0.95 10.08; Rh -1.34 2.00 -10.29; Rh 1.35 2.00 -10.29; Rh -1.34 3.14 10.78; Rh 1.34 3.14 10.78; Rh -1.34 -4.58 -10.29; Rh 1.35 -4.58 -10.29; Rh -1.34 -3.44 10.78; Rh 1.35 -3.44 10.78; Rh 0.00 6.46 -9.47; Rh -1.34 -1.29 -11.35; Rh 1.35 -1.29 -11.35; Rh 0.00 -5.63 10.08; Rh 0.00 -1.23 11.61; Rh -2.69 -1.23 11.61; Rh 2.69 -1.23 11.61; Rh -4.03 -1.29 -11.35; Rh 4.03 -1.29 -11.35; Rh -1.34 0.94 12.45; Rh 1.35 0.94 12.45; Rh 0.00 3.17 -12.17; Rh 0.00 -3.42 -12.17; Rh 0.00 5.35 11.61; Rh -2.68 3.17 -12.17; Rh 2.69 3.17 -12.17; Rh -4.03 0.94 12.45; Rh 4.03 0.94 12.45"}, "run_times": ["relaxations with the learned potential PET-MAD, which propose the guest's sites, 3 runs (108 to 128 atoms): 109 to 225 s each on 16 vCPUs (AMD EPYC, Intel Xeon).", "r²SCAN relaxation, 10 runs (108 to 128 atoms): 100 to 525 s each on 8 vCPUs (AMD EPYC, Intel Xeon).", "r²SCAN single point, with a search for lower electronic states, in the DFT code, 2 runs (108 to 128 atoms): 33 to 144 s each on one H200.", "r²SCAN single point, with a search for lower electronic states, in the DFT code, 9 runs (108 to 129 atoms): 314 to 5,320 s each on 16 vCPUs (AMD EPYC, Intel Xeon).", "PBEsol stresses of the perfect crystal, for its lattice, in the DFT code (1 atoms): 6 s on 16 vCPUs (AMD EPYC).", "PBEsol single point, with a search for lower electronic states, in the DFT code, 2 runs (108 atoms): 144 to 220 s each on 8 vCPUs (AMD EPYC, Intel Xeon).", "RPBE stresses of the perfect crystal, for its lattice, in the DFT code (1 atoms): 5 s on 16 vCPUs (AMD EPYC).", "RPBE single point, with a search for lower electronic states, in the DFT code, 2 runs (108 atoms): 247 to 508 s each on 8 vCPUs (AMD EPYC, AMD EPYC 9755).", "PBEsol single point, with a search for lower electronic states, in the DFT code, 2 runs (128 atoms): 317 to 897 s each on 16 vCPUs (AMD EPYC).", "PBEsol single point, with a search for lower electronic states, in the DFT code (128 atoms): 25 s on one H200.", "RPBE single point, with a search for lower electronic states, in the DFT code, 2 runs (128 atoms): 394 to 710 s each on 16 vCPUs (AMD EPYC, Intel Xeon).", "RPBE single point, with a search for lower electronic states, in the DFT code (128 atoms): 21 s on one H200.", "r²SCAN relaxation, 6 runs (128 to 129 atoms): 317 to 528 s each on 16 vCPUs (AMD EPYC, Intel Xeon).", "r²SCAN single point, with a search for lower electronic states, in the DFT code, in which at least one calculation stopped for want of memory (128 atoms): 7,184 s on 16 vCPUs (Intel Xeon).", "r²SCAN single point, with a search for lower electronic states, in the DFT code (128 atoms): 194 s on one H100.", "PBEsol single point, with a search for lower electronic states, in the DFT code, 2 runs (128 atoms): 28 to 33 s each on one H100.", "RPBE single point, with a search for lower electronic states, in the DFT code, 2 runs (128 atoms): 34 to 36 s each on one H100."]}